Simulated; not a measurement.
{"formula": "Ba2Ru3O9", "space_group": "I23", "property": "orbital make-up of the electronic states", "method": {"name": "r²SCAN, with Löwdin's projections of the states", "program": "our DFT code", "known_error": "In our tests on 61 crystals, our DFT code and VASP agreed within 0.05 eV on a centre and 1 point on a share nine times in ten, but another choice of orbitals often changes a share by 10 to 60% of itself, and typically moves a centre by 0.1 eV, or by 0.3 for an early metal's d and 0.7 for a metal's p."}, "notes": ["Our DFT code projects the states on free atoms' orbitals, made orthogonal by Löwdin's method, and our own script averages over energy, so counts and shares are approximate.", "A shell's centre is the mean energy of the middle 80% of its filled states, over all its element's atoms, and its marks are the means around their 10% and 90% points. Its count includes its share of the bonds, so a formally empty shell has one too.", "What a shell has below the lowest energy that is counted, as in the 2s bands of N, O and F, is left out, so its count can be short.", "Energies are from the Fermi level, and states are counted down to −12 eV, or −17 for Ba 5p. A shell may have gaps between its marks, so its centre is a mean and needn't be a level. Weight in a distant band can pull a mark far out, and the centre too.", "Densities of states are of both spins, and are converged to about 5%, except beside narrow peaks and in dips. Those at the Fermi level are averaged over about 0.1 eV, so beside a steep edge they take in its tail.", "The rest of the states lies in shells that aren't named, such as most elements' outer s, or in no orbital, as between the atoms. Most metals' empty p shells aren't projected on, so their neighbours' counts and shares take in part of that weight.", "The empty d shell of Ba is projected on for the shares, and not for the counts.", "The d shell of Ba is wide enough to take in part of the neighbours' states, so its weight at the Fermi level can be too high.", "These states are calculated without spin–orbit coupling, which would split Ba 5p.", "The remaining notes are on the crystal's structure and ground state.", "Without a U, r²SCAN can turn an insulating oxide or halide with moments into a metal.", "r²SCAN can give a metal moments that are too large, or that the real one lacks, and can choose the wrong order."], "caution": "The crystal's structure or ground state is in some doubt; see the notes after the results.", "structure": {"cell": {"a": 9.404}, "sites": [["Ba", "8c", 0.1881, 0.1881, 0.1881], ["Ru", "12e", 0.3495, 0.5, 0], ["O", "12d", 0.3515, 0, 0], ["O", "24f", 0.0156, 0.3507, 0.7066]], "relaxed_in": "r²SCAN", "starting_structure": "a guess, made by putting other elements into another crystal's structure, and relaxing or resizing it with learned potentials"}, "values": {"filled_shells": {"Ba 5p": {"electrons_per_atom": 5.9, "centre_eV": -11.89, "lower_mark_eV": -12.1, "upper_mark_eV": -10.5}, "Ru 4d": {"electrons_per_atom": 5.7, "centre_eV": -4.4, "lower_mark_eV": -7.0, "upper_mark_eV": -0.8}, "O 2p": {"electrons_per_atom": 4.9, "centre_eV": -3.84, "lower_mark_eV": -6.7, "upper_mark_eV": -1.5}}, "states_at_the_fermi_level_per_eV_per_atom": 0.12, "mean_states_per_eV_per_atom_in_ranges_from_the_fermi_level": {"−1.5 to 0 eV": 0.44, "−0.3 to 0 eV": 0.12, "0 to 0.3 eV": 0.12, "0 to 1.5 eV": 0.38}, "shares_at_the_fermi_level_percent": {"Ru 4d": 60, "O 2p": 35, "Ba 5d": 2, "the rest": 4}, "states_at_the_fermi_level_per_eV_per_atom_of_its_element": {"Ba 5d": 0.014, "Ru 4d": 0.35, "O 2p": 0.067}}, "ground_state": {"method": "r²SCAN", "program": "our DFT code", "energy_above_hull_meV_per_atom": 0, "magnetic_order": "antiferromagnetic"}, "notes_on_the_results": {"notes": ["Within 1.5 eV of the Fermi level the density of states, per eV and atom and averaged over about 0.1 eV, is highest (1.00) at −0.95 eV. It stays above half of that from −1.13 to −0.63 eV. Within 1.5 eV of the Fermi level it is lowest (0.008) at the upper end of that range.", "The remaining notes are on the crystal's structure and ground state.", "The ground state leaves out spin–orbit coupling, which is strong on Ru, and can change or remove the moments, and with them the order and any gap."]}, "run_times": {"this_property": ["Our DFT code, r²SCAN single point with density of states, 2 runs (56 atoms, 4×4×4 k-mesh, 7×7×7 k-mesh for the density of states, spin-polarised): 6.0 to 6.5 min each on 16 vCPUs (AMD EPYC).", "Of these, the runs added for the analysis of the shells (methods run: r²SCAN) used 1.7 vCPU-hours.", "Of these, the runs added for the analysis of the Fermi level (methods run: r²SCAN) used 97 vCPU-minutes.", "A calculation may also rest on runs that weren't added for it."]}}